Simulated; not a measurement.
{"material": "Fm-3m SrSe(100) on P6₃22 BaAl₂O₄(0001)", "family": "junctions of semiconductors and insulators", "design": {"substrate": "BaAl2O4", "film": "SrSe", "fit": 1}, "method": "One abrupt interface between two stoichiometric slabs in vacuum, at 0 K, with the film strained to the substrate. Indices are on the axes of each space group's standard setting. Each crystal was relaxed beforehand in r²SCAN+rVV10 in VASP. The learned potential PET-MAD ranked its faces and endings, and with D3 chose the arrangement, and but for magnetic metals and some other magnets set the film's thinning and inner displacements and each slab's far face, which DFT holds as they are. r²SCAN+rVV10 in our DFT code (PAW, 480 eV, dipole correction) relaxed up to 6 Å on each side of the interface, and the same atoms of each slab alone, for up to three pairs of endings. The values are those of the pair with the highest work of separation less the cost of its two cuts, which is the potential's less what the bare slabs gain in DFT. Band edges are those of the unstrained bulk crystals in HSE06, plus any spin–orbit shift from r²SCAN in VASP, lined up by the atoms' potentials in each slab's middle, and followed to the interface along any field there.", "check_against_measurements": {"summary": "The valence offsets were compared with published measurements on 103 pairs, whatever face was measured, and the conduction offsets on 40, many of them derived from measured gaps. They were 0.91 and 0.93 eV off (root mean square). Half of the valence offsets were within 0.38 eV, but 19 missed by over 1 eV, and the worst by 3.9 eV. Sorted afterwards, those with a face that is said to be made neutral by a partly filled plane, or with a warning of a field, did no better than predicting no change, and those with a gap of over 6 eV were about 1.2 eV off. The work and the dipole are unchecked. About a fifth of the library was added after this comparison: most of its magnets, ordered alloys and semimetals, every crystal of over 24 atoms, and those with Pr, Nd or a noble gas.", "properties": {"valence offset": {"bar": "missed, with a mean error in a change of 0.92 eV, against a bar of 0.35 and 1.76 for predicting no change", "least_change_taken_as_resolved": "0.95 eV"}, "conduction offset": {"bar": "missed, with a mean error in a change of 0.70 eV, against a bar of 0.35 and 1.42 for predicting no change", "least_change_taken_as_resolved": "0.95 eV"}}}, "known_limit": "Our DFT code often warns that a k-mesh, which is shifted off Γ, lacks the crystal's symmetry. For 107 bulk crystals with that warning, the HSE06 gaps were within 0.1 eV of VASP's. Its effect on the slabs is untested.", "warnings": ["Nothing tests how far the two crystals would react in time, or whether this interface could be grown. Other faces, endings or oxygen contents can give very different values."], "substrate": {"formula": "BaAl2O4", "space_group": "P6_322", "lattice_lengths_A": [5.183, 5.183, 8.867], "face": "(0001)", "cells_in_the_ending": 1, "outer_planes_before_relaxing": "Al, O₃ at 0.5 Å, Al at 1.0 Å, BaO at 2.7 Å", "on_the_relaxed_bare_face": "each element's outermost atom lies at a depth of 0.0 Å for Al, 0.2 Å for O and 2.4 Å for Ba", "hse06_gap_eV": 5.63, "r2scan_rvv10_gap_without_spin_orbit_coupling_eV": 4.43, "spin_orbit_coupling_included": true, "bare_ionisation_energy_eV": 7.17, "bare_electron_affinity_eV": 1.54}, "film": {"formula": "SrSe", "space_group": "Fm-3m", "lattice_lengths_A": [6.251, 6.251, 6.251], "face": "(100)", "cells_in_the_ending": 1, "outer_planes_before_relaxing": "SrSe, SrSe at 3.1 Å", "on_the_relaxed_bare_face": "each element's outermost atom lies at a depth of 0.0 Å for Se and 0.1 Å for Sr", "note": "The lattice lengths are the unstrained crystal's, and the bare levels the strained film's.", "hse06_gap_eV": 2.94, "r2scan_rvv10_gap_without_spin_orbit_coupling_eV": 2.6, "spin_orbit_coupling_included": true, "bare_ionisation_energy_eV": 4.9, "bare_electron_affinity_eV": 1.96}, "fit": "6 cells of SrSe(100) on 5 of BaAl₂O₄(0001), with [01-1] along [1-100], in 116.3 Å² and 247 atoms; the film is strained by +1.6% and −2.3% in the plane and +0.4% along its normal", "values": {"valence_offset_eV": 2.37, "conduction_offset_eV": -0.32, "work_of_separation_J_per_m2": 1.31, "shortest_distance_across_A": 2.44, "interface_dipole_eV": 0.1, "alignment": "straddling (type I), with the lower conduction edge in SrSe and the higher valence edge in SrSe"}, "standard_errors": {}, "definitions": {"valence_offset_eV": "The film's valence edge less the substrate's.", "conduction_offset_eV": "The film's conduction edge less the substrate's.", "work_of_separation_J_per_m2": "The energy to part the interface into two relaxed slabs, with the film still strained.", "shortest_distance_across_A": "The shortest distance between an atom of the substrate and one of the film.", "interface_dipole_eV": "How far joining raises the film's levels against the substrate's, from where a common vacuum level puts them."}, "search": ["the learned potential PET-MAD, with D3's dispersion, relaxed 32 placings of 2 pairs of endings, and has a work of separation of 1.33 J/m² for this one", "BaAl₂O₄ ends, before relaxing and in one cell of its face, in Al, O₃ at 0.5 Å, Al at 1.0 Å, BaO at 2.7 Å", "SrSe ends, before relaxing and in one cell of its face, in SrSe, SrSe at 3.1 Å"], "other_endings": ["in the same DFT with BaAl₂O₄ ending in BaO, Al at 1.7 Å, O₃ at 2.2 Å, Al at 2.7 Å, which ranks 0.47 J/m² behind: valence offset +2.73 eV, conduction offset +0.03 eV, dipole +1.58 eV and work of separation 0.83 J/m², with a bare ionisation energy of 6.05 eV for BaAl₂O₄ and Sr–O nearest across (its joined cell's furthest atom, of O, moved 0.82 Å)"], "bonding": "shortest distance across 2.44 Å (Se–Al, the film's atom first); contacts within 1.17 times their covalent radii and 0.7 Å of both atoms' shortest: Se–Al 4.3 per nm² at 2.44–2.65 Å, Sr–O 7.7 per nm² at 2.45–2.85 Å, Sr–Al 2.6 per nm² at 3.12–3.38 Å", "structure": {"cell_A": [[0.0, 8.978, 0.0], [-12.959, -4.489, 0.0], [0.0, 0.0, 51.84]], "symbols": "Ba O Al O O O Al Ba O Al O O O Al Ba O Al O O O Al Ba O Al O O O Al Ba O Al O O O Al Ba O Al O O O Al Ba O Al O O O Al Ba O Al O O O Al Ba O Al O O O Al Ba O Al O O O Al Ba O Al O O O Al Ba O Al O O O Al Ba O Al O O O Al Ba O Al O O O Al Ba O Al O O O Al Ba O Al O O O Al Ba O Al O O O Al Ba O Al O O O Al Ba O Al O O O Al Ba O Al O O O Al Ba O Al O O O Al Ba O Al O O O Al Ba O Al O O O Al Ba O Al O O O Al Ba O Al O O O Al Sr Se Sr Se Sr Se Sr Se Sr Se Sr Se Sr Se Sr Se Sr Se Sr Se Sr Se Sr Se Sr Se Sr Se Sr Se Sr Se Sr Se Sr Se Sr Se Sr Se Sr Se Sr Se Sr Se Sr Se Sr Se Sr Se Sr Se Sr Se Sr Se Sr Se Sr Se Sr Se Sr Se Sr Se Sr Se Sr Se", "substrate_atoms": 175, "positions_from_the_learned_potential_A": [[-10.37, -0.0, 6.97], [-7.77, 1.5, 6.72], [-7.78, 1.5, 8.44], [-12.05, 2.91, 9.03], [-9.45, 1.58, 9.02], [-9.6, 4.5, 9.03], [-10.37, 2.99, 9.5], [-10.37, 0.0, 11.24], [-10.37, 2.99, 11.24], [-10.37, 2.99, 12.99], [-11.14, 4.49, 13.46], [-11.28, 1.58, 13.46], [-8.69, 2.91, 13.46], [-7.78, 1.5, 13.94], [-10.37, -0.0, 15.68], [-7.78, 1.5, 15.68], [-7.78, 1.5, 17.42], [-12.05, 2.91, 17.9], [-9.46, 1.58, 17.9], [-9.6, 4.49, 17.9], [-10.37, 2.99, 18.37], [-10.37, -0.0, 20.11], [-10.37, 2.99, 20.11], [-10.37, 2.99, 21.85], [-11.14, 4.49, 22.33], [-11.28, 1.58, 22.33], [-8.69, 2.91, 22.33], [-7.78, 1.49, 22.81], [-10.33, 0.03, 24.48], [-7.86, 1.24, 24.54], [-7.81, 1.67, 26.22], [-12.09, 3.13, 26.66], [-9.43, 1.87, 26.83], [-9.77, 4.75, 27.15], [-10.47, 3.16, 27.28], [-5.19, -0.0, 6.97], [-2.58, 1.5, 6.72], [-2.59, 1.5, 8.44], [-6.87, 2.91, 9.03], [-4.27, 1.58, 9.02], [-4.42, 4.5, 9.03], [-5.18, 2.99, 9.5], [-5.18, 0.0, 11.24], [-5.18, 2.99, 11.24], [-5.18, 2.99, 12.99], [-5.95, 4.49, 13.46], [-6.09, 1.58, 13.46], [-3.5, 2.91, 13.46], [-2.59, 1.5, 13.94], [-5.18, -0.0, 15.68], [-2.59, 1.5, 15.68], [-2.59, 1.5, 17.42], [-6.86, 2.91, 17.9], [-4.27, 1.58, 17.9], [-4.41, 4.49, 17.9], [-5.18, 2.99, 18.37], [-5.18, -0.0, 20.11], [-5.18, 2.99, 20.11], [-5.18, 2.99, 21.85], [-5.95, 4.49, 22.33], [-6.09, 1.58, 22.33], [-3.5, 2.91, 22.33], [-2.61, 1.49, 22.82], [-5.22, 0.04, 24.46], [-2.78, 1.26, 24.55], [-2.68, 1.69, 26.24], [-6.81, 3.1, 26.2], [-4.31, 1.9, 26.86], [-4.66, 4.78, 27.15], [-5.41, 3.21, 27.18], [-7.78, 4.49, 6.97], [-5.18, 5.98, 6.72], [-5.18, 5.99, 8.44], [-9.46, -1.58, 9.03], [-6.86, 6.07, 9.02], [-7.01, 0.01, 9.03], [-7.78, -1.5, 9.5], [-7.78, 4.49, 11.24], [-7.77, -1.5, 11.24], [-7.78, -1.5, 12.99], [-8.54, -0.0, 13.46], [-8.69, -2.91, 13.46], [-6.09, -1.58, 13.46], [-5.18, 5.99, 13.94], [-7.78, 4.49, 15.68], [-5.18, 5.99, 15.68], [-5.18, 5.99, 17.42], [-9.46, -1.58, 17.9], [-6.86, 6.07, 17.9], [-7.01, -0.0, 17.9], [-7.78, -1.5, 18.37], [-7.78, 4.49, 20.11], [-7.78, -1.5, 20.11], [-7.78, -1.5, 21.85], [-8.54, -0.0, 22.33], [-8.69, -2.91, 22.33], [-6.09, -1.58, 22.33], [-5.16, 5.99, 22.82], [-7.81, 4.69, 24.48], [-4.89, 5.97, 24.55], [-5.13, 6.21, 26.26], [-9.34, -1.41, 26.74], [-6.83, 6.53, 26.16], [-7.12, 0.35, 27.14], [-7.65, -1.31, 27.11], [-0.0, -0.0, 6.97], [-10.36, -2.99, 6.72], [-10.37, -2.99, 8.44], [-1.69, 2.91, 9.03], [-12.04, -2.91, 9.02], [-12.19, 0.01, 9.03], [-0.0, 2.99, 9.5], [-0.0, 0.0, 11.24], [-12.96, -1.5, 11.24], [-12.96, -1.5, 12.99], [-0.77, 4.49, 13.46], [-0.91, 1.58, 13.46], [-11.28, -1.58, 13.46], [-10.37, -2.99, 13.94], [0.0, 0.0, 15.68], [-10.37, -2.99, 15.68], [-10.37, -2.99, 17.42], [-1.68, 2.91, 17.9], [-12.05, -2.91, 17.9], [-12.19, -0.0, 17.9], [-12.96, -1.5, 18.37], [0.0, 0.0, 20.11], [-12.96, -1.5, 20.11], [-12.96, -1.5, 21.85], [-0.77, 4.49, 22.33], [-0.91, 1.58, 22.33], [-11.28, -1.58, 22.33], [-10.38, -2.99, 22.85], [-0.07, 0.15, 24.56], [-10.41, -2.97, 24.64], [-10.42, -2.75, 26.43], [-1.62, 3.06, 26.12], [-12.14, -2.57, 26.83], [-12.62, 0.35, 27.26], [-0.29, 3.23, 27.19], [-2.6, 4.49, 6.97], [-12.95, 1.5, 6.72], [-0.0, 5.99, 8.44], [-4.28, 7.4, 9.03], [-1.68, 6.07, 9.02], [-1.82, 0.01, 9.03], [-2.59, 7.48, 9.5], [-2.59, 4.49, 11.24], [-2.59, 7.48, 11.24], [-2.59, 7.48, 12.99], [-3.36, -0.0, 13.46], [-3.5, 6.07, 13.46], [-0.91, 7.4, 13.46], [-0.0, 5.99, 13.94], [-2.59, 4.49, 15.68], [-0.0, 5.99, 15.68], [-0.0, 5.99, 17.42], [-4.27, 7.4, 17.9], [-1.68, 6.07, 17.9], [-1.82, -0.0, 17.9], [-2.59, 7.48, 18.37], [-2.59, 4.49, 20.11], [-2.59, 7.48, 20.11], [-2.59, 7.48, 21.85], [-3.36, -0.0, 22.33], [-3.5, 6.07, 22.33], [-0.91, 7.4, 22.33], [-12.93, 1.49, 22.82], [-2.56, 4.64, 24.38], [-12.71, 1.32, 24.55], [-0.05, 6.18, 26.21], [-4.26, -1.34, 26.87], [-1.74, 6.56, 26.14], [-1.91, 0.33, 27.04], [-2.54, 7.68, 27.14], [-2.13, 2.87, 45.04], [-12.93, -3.87, 45.12], [-12.93, -3.87, 42.0], [-2.13, 2.87, 41.98], [-2.13, 2.86, 38.86], [-12.93, -3.87, 38.86], [-12.93, -3.87, 35.73], [-2.13, 2.86, 35.73], [-2.09, 2.8, 32.53], [-12.94, -3.9, 32.6], [-12.95, -3.96, 28.91], [-1.86, 2.93, 29.32], [-2.13, 7.36, 45.04], [-12.93, 0.62, 45.12], [-12.93, 0.62, 42.0], [-2.13, 7.36, 41.98], [-2.13, 7.35, 38.86], [-12.93, 0.62, 38.86], [-12.93, 0.62, 35.73], [-2.13, 7.35, 35.73], [-2.15, 7.41, 32.63], [-12.96, 0.65, 32.72], [-12.82, 0.67, 29.7], [-2.15, 7.32, 29.52], [-6.45, 2.87, 45.04], [-4.29, 0.62, 45.12], [-4.29, 0.62, 42.0], [-6.45, 2.87, 41.98], [-6.45, 2.86, 38.86], [-4.29, 0.62, 38.86], [-4.29, 0.62, 35.73], [-6.45, 2.86, 35.73], [-6.42, 2.84, 32.59], [-4.31, 0.61, 32.49], [-4.6, 0.43, 28.84], [-6.38, 2.91, 29.44], [-6.45, -1.62, 45.04], [-4.29, 5.11, 45.12], [-4.29, 5.11, 42.0], [-6.45, -1.62, 41.98], [-6.45, -1.63, 38.86], [-4.29, 5.11, 38.86], [-4.29, 5.11, 35.73], [-6.45, -1.63, 35.73], [-6.48, -1.6, 32.58], [-4.28, 5.11, 32.6], [-4.2, 5.12, 29.53], [-6.68, -1.74, 29.44], [-10.77, 2.87, 45.04], [-8.61, 0.62, 45.12], [-8.61, 0.62, 42.0], [-10.77, 2.87, 41.98], [-10.77, 2.86, 38.86], [-8.61, 0.62, 38.86], [-8.61, 0.62, 35.73], [-10.77, 2.86, 35.73], [-10.77, 2.9, 32.71], [-8.61, 0.65, 32.56], [-8.79, 0.64, 29.28], [-10.79, 2.9, 29.69], [-10.77, -1.62, 45.04], [-8.61, 5.11, 45.12], [-8.61, 5.11, 42.0], [-10.77, -1.62, 41.98], [-10.77, -1.63, 38.86], [-8.61, 5.11, 38.86], [-8.61, 5.11, 35.73], [-10.77, -1.63, 35.73], [-10.78, -1.65, 32.64], [-8.58, 5.09, 32.63], [-8.76, 5.14, 29.48], [-10.84, -1.63, 29.7]], "relaxed_positions_A": [[-10.37, -0.0, 6.97], [-7.77, 1.5, 6.72], [-7.78, 1.5, 8.44], [-12.05, 2.91, 9.03], [-9.45, 1.58, 9.02], [-9.6, 4.5, 9.03], [-10.37, 2.99, 9.5], [-10.37, 0.0, 11.24], [-10.37, 2.99, 11.24], [-10.37, 2.99, 12.99], [-11.14, 4.49, 13.46], [-11.28, 1.58, 13.46], [-8.69, 2.91, 13.46], [-7.78, 1.5, 13.94], [-10.37, 0.0, 15.68], [-7.78, 1.5, 15.68], [-7.78, 1.5, 17.42], [-12.05, 2.91, 17.9], [-9.46, 1.58, 17.9], [-9.6, 4.49, 17.9], [-10.37, 2.99, 18.37], [-10.37, 0.0, 20.11], [-10.37, 2.99, 20.11], [-10.37, 2.99, 21.85], [-11.14, 4.49, 22.33], [-11.28, 1.58, 22.33], [-8.69, 2.91, 22.33], [-7.78, 1.49, 22.81], [-10.32, 0.03, 24.49], [-7.85, 1.23, 24.54], [-7.8, 1.68, 26.22], [-12.09, 3.13, 26.65], [-9.43, 1.88, 26.8], [-9.77, 4.76, 27.15], [-10.47, 3.16, 27.28], [-5.19, -0.0, 6.97], [-2.58, 1.5, 6.72], [-2.59, 1.5, 8.44], [-6.87, 2.91, 9.03], [-4.27, 1.58, 9.02], [-4.42, 4.5, 9.03], [-5.18, 2.99, 9.5], [-5.18, 0.0, 11.24], [-5.18, 2.99, 11.24], [-5.18, 2.99, 12.99], [-5.95, 4.49, 13.46], [-6.09, 1.58, 13.46], [-3.5, 2.91, 13.46], [-2.59, 1.5, 13.94], [-5.18, 0.0, 15.68], [-2.59, 1.5, 15.68], [-2.59, 1.5, 17.42], [-6.86, 2.91, 17.9], [-4.27, 1.58, 17.9], [-4.41, 4.49, 17.9], [-5.18, 2.99, 18.37], [-5.18, 0.0, 20.11], [-5.18, 2.99, 20.11], [-5.18, 2.99, 21.85], [-5.95, 4.49, 22.33], [-6.09, 1.58, 22.33], [-3.5, 2.91, 22.33], [-2.61, 1.49, 22.82], [-5.21, 0.04, 24.48], [-2.78, 1.26, 24.55], [-2.67, 1.69, 26.24], [-6.8, 3.1, 26.19], [-4.3, 1.91, 26.85], [-4.66, 4.78, 27.16], [-5.41, 3.21, 27.18], [-7.78, 4.49, 6.97], [-5.18, 5.98, 6.72], [-5.18, 5.99, 8.44], [-9.46, -1.58, 9.03], [-6.86, 6.07, 9.02], [-7.01, 0.01, 9.03], [-7.78, -1.5, 9.5], [-7.78, 4.49, 11.24], [-7.77, -1.5, 11.24], [-7.78, -1.5, 12.99], [-8.54, 0.0, 13.46], [-8.69, -2.91, 13.46], [-6.09, -1.58, 13.46], [-5.18, 5.99, 13.94], [-7.78, 4.49, 15.68], [-5.18, 5.99, 15.68], [-5.18, 5.99, 17.42], [-9.46, -1.58, 17.9], [-6.86, 6.07, 17.9], [-7.01, 0.0, 17.9], [-7.78, -1.5, 18.37], [-7.78, 4.49, 20.11], [-7.78, -1.5, 20.11], [-7.78, -1.5, 21.85], [-8.54, 0.0, 22.33], [-8.69, -2.91, 22.33], [-6.09, -1.58, 22.33], [-5.16, 5.99, 22.82], [-7.81, 4.71, 24.5], [-4.9, 5.97, 24.55], [-5.13, 6.21, 26.26], [-9.34, -1.4, 26.75], [-6.83, 6.55, 26.14], [-7.12, 0.36, 27.15], [-7.65, -1.3, 27.12], [-0.0, -0.0, 6.97], [-10.36, -2.99, 6.72], [-10.37, -2.99, 8.44], [-1.69, 2.91, 9.03], [-12.04, -2.91, 9.02], [-12.19, 0.01, 9.03], [-0.0, 2.99, 9.5], [-0.0, 0.0, 11.24], [-12.96, -1.5, 11.24], [-12.96, -1.5, 12.99], [-0.77, 4.49, 13.46], [-0.91, 1.58, 13.46], [-11.28, -1.58, 13.46], [-10.37, -2.99, 13.94], [0.0, 0.0, 15.68], [-10.37, -2.99, 15.68], [-10.37, -2.99, 17.42], [-1.68, 2.91, 17.9], [-12.05, -2.91, 17.9], [-12.19, 0.0, 17.9], [-12.96, -1.5, 18.37], [0.0, 0.0, 20.11], [-12.96, -1.5, 20.11], [-12.96, -1.5, 21.85], [-0.77, 4.49, 22.33], [-0.91, 1.58, 22.33], [-11.28, -1.58, 22.33], [-10.38, -2.99, 22.86], [-0.08, 0.17, 24.6], [-10.41, -2.97, 24.64], [-10.42, -2.75, 26.44], [-1.6, 3.05, 26.11], [-12.14, -2.57, 26.83], [-12.62, 0.35, 27.27], [-0.29, 3.23, 27.19], [-2.6, 4.49, 6.97], [-12.95, 1.5, 6.72], [0.0, 5.99, 8.44], [-4.28, 7.4, 9.03], [-1.68, 6.07, 9.02], [-1.82, 0.01, 9.03], [-2.59, 7.48, 9.5], [-2.59, 4.49, 11.24], [-2.59, 7.48, 11.24], [-2.59, 7.48, 12.99], [-3.36, 0.0, 13.46], [-3.5, 6.07, 13.46], [-0.91, 7.4, 13.46], [0.0, 5.99, 13.94], [-2.59, 4.49, 15.68], [0.0, 5.99, 15.68], [0.0, 5.99, 17.42], [-4.27, 7.4, 17.9], [-1.68, 6.07, 17.9], [-1.82, 0.0, 17.9], [-2.59, 7.48, 18.37], [-2.59, 4.49, 20.11], [-2.59, 7.48, 20.11], [-2.59, 7.48, 21.85], [-3.36, 0.0, 22.33], [-3.5, 6.07, 22.33], [-0.91, 7.4, 22.33], [-12.93, 1.49, 22.82], [-2.56, 4.65, 24.39], [-12.71, 1.3, 24.55], [-0.05, 6.18, 26.22], [-4.26, -1.33, 26.85], [-1.74, 6.57, 26.12], [-1.91, 0.33, 27.04], [-2.53, 7.68, 27.14], [-2.13, 2.86, 45.06], [-12.93, -3.87, 45.14], [-12.93, -3.87, 42.02], [-2.13, 2.86, 41.99], [-2.13, 2.86, 38.88], [-12.93, -3.88, 38.88], [-12.93, -3.88, 35.74], [-2.13, 2.86, 35.74], [-2.09, 2.79, 32.54], [-12.94, -3.91, 32.61], [-12.95, -3.96, 28.91], [-1.86, 2.93, 29.31], [-2.13, 7.35, 45.06], [-12.93, 0.62, 45.14], [-12.93, 0.62, 42.02], [-2.13, 7.35, 41.99], [-2.13, 7.35, 38.88], [-12.93, 0.61, 38.88], [-12.93, 0.61, 35.74], [-2.13, 7.35, 35.74], [-2.15, 7.4, 32.65], [-12.96, 0.64, 32.72], [-12.82, 0.66, 29.72], [-2.15, 7.31, 29.52], [-6.45, 2.86, 45.06], [-4.29, 0.62, 45.14], [-4.29, 0.62, 42.02], [-6.45, 2.86, 41.99], [-6.45, 2.86, 38.88], [-4.29, 0.61, 38.88], [-4.29, 0.61, 35.74], [-6.45, 2.86, 35.74], [-6.43, 2.83, 32.61], [-4.31, 0.6, 32.48], [-4.58, 0.44, 28.85], [-6.38, 2.91, 29.44], [-6.45, -1.63, 45.06], [-4.29, 5.11, 45.14], [-4.29, 5.11, 42.02], [-6.45, -1.63, 41.99], [-6.45, -1.63, 38.88], [-4.29, 5.1, 38.88], [-4.29, 5.1, 35.74], [-6.45, -1.63, 35.74], [-6.48, -1.61, 32.6], [-4.28, 5.1, 32.61], [-4.2, 5.1, 29.54], [-6.68, -1.75, 29.44], [-10.77, 2.86, 45.06], [-8.61, 0.62, 45.14], [-8.61, 0.62, 42.02], [-10.77, 2.86, 41.99], [-10.77, 2.86, 38.88], [-8.61, 0.61, 38.88], [-8.61, 0.61, 35.74], [-10.77, 2.86, 35.74], [-10.77, 2.89, 32.72], [-8.62, 0.64, 32.56], [-8.79, 0.63, 29.28], [-10.79, 2.9, 29.69], [-10.77, -1.63, 45.06], [-8.61, 5.11, 45.14], [-8.61, 5.11, 42.02], [-10.77, -1.63, 41.99], [-10.77, -1.63, 38.88], [-8.61, 5.1, 38.88], [-8.61, 5.1, 35.74], [-10.77, -1.63, 35.74], [-10.78, -1.66, 32.66], [-8.58, 5.08, 32.63], [-8.76, 5.13, 29.49], [-10.84, -1.64, 29.72]], "largest_force_eV_per_A": 0.048}, "run_times": ["structure search with the learned potential PET-MAD and D3 (247 atoms): 703 s on 16 vCPUs (AMD EPYC).", "r²SCAN+rVV10 potentials and edges of a bulk crystal in our DFT code, 2 runs (2 to 14 atoms): 6 to 7 s each on 16 vCPUs (AMD EPYC, Intel Xeon).", "HSE06 band edges of a bulk crystal in our DFT code, 2 runs (2 to 14 atoms): 6 to 11 s each on 16 vCPUs (AMD EPYC).", "r²SCAN+rVV10 relaxation of a slab in our DFT code, 5 runs (72 to 247 atoms): 52 to 994 s each on 16 vCPUs (AMD EPYC).", "r²SCAN+rVV10 single point of a slab in our DFT code, 5 runs (72 to 247 atoms): 77 to 442 s each on 16 vCPUs (AMD EPYC, Intel Xeon)."]}